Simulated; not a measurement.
{"series": "Selective deposition: Ru(tmm)(CO)₃ [tricarbonyl(trimethylenemethane)ruthenium] on a layer of each inhibitor on amorphous Al₂O₃ with 7.2 OH per nm²", "what_changes": "the inhibitor", "about": "These values are gathered from the members' own records, and the series may have further members that aren't given here. A pair of members is compared in the methods that have both. The methods disagree on it if two put it in opposite orders, each by more than any stated margin, and it's otherwise too close to tell if one is within that margin. Signs are counted likewise. A percentage is null where the mean size is within the margin. Agreement between methods doesn't show that they're right.", "quantities": [{"quantity": "the whole precursor's adsorption energy on the full layer, in eV", "methods_and_checks": ["Plane-wave PAW DFT on slabs in the DFT code. Learned potentials proposed the structures, r²SCAN+rVV10 converged them, and any other method is a single point on those. Energies have no zero-point terms. Each member has the fastest of its searched reactions, by transition-state theory at 250 °C and 10 Pa, so the sort can change along the series. A product can fall back until its by-product leaves, or until a further step uses it up, which is assumed to take a second. An H atom that splits off an arriving molecule on a metal is assumed not to return. The layer is one packing in a small periodic cell, on an ideal slab, and a missing molecule repeats in every cell. A real layer has a range of gaps, and boundaries and dirt, and can spread aside to make room. A co-reactant can also change it, as by hydrolysing a silane's remaining ligands. So these numbers don't say whether a real film grows. No barrier in a layer has been checked against a measurement. Forty cases on layers were searched again, from another seed and with twice the effort. In r²SCAN+rVV10, 76 bound states moved by 0.06 eV on average (5% of the binding), and three were lower by 0.2 to 0.9 eV. 126 reactions' tops moved by 0.15 eV (13% of their mean distance from the gas's level): 12 were lower by 0.2 to 1.3 eV, and 14 higher by 0.2 to 1.0. So the fastest rate at 250 °C moved over a hundredfold on 17 of 75 faces. Both searches share their potentials and their rules for sites, and can miss the same path. These are calculated steps on ideal slabs, and no forecast of whether or where a film grows, even where the methods agree. A rule that we built on such steps called 22 of 50 published cases of selective deposition rightly (44%), where always saying “no selectivity” gets 25."], "members": [{"member": "AcOH [acetic acid]", "r²SCAN+rVV10": -0.55, "rev-vdW-DF2": -0.43, "optB88-vdW": -0.7, "HSE06-D3(BJ)": -0.51, "ωB97M-V": -0.6}, {"member": "BuPO₃H₂ [butylphosphonic acid]", "r²SCAN+rVV10": -0.57, "rev-vdW-DF2": -0.49, "optB88-vdW": -0.75, "HSE06-D3(BJ)": -0.53, "ωB97M-V": -0.62}, {"member": "EtOH [ethanol]", "r²SCAN+rVV10": -0.57, "rev-vdW-DF2": -0.47, "optB88-vdW": -0.75, "HSE06-D3(BJ)": -0.55, "ωB97M-V": -0.66}, {"member": "Hacac [acetylacetone (enol)]", "r²SCAN+rVV10": -0.57, "rev-vdW-DF2": -0.5, "optB88-vdW": -0.73, "HSE06-D3(BJ)": -0.58, "ωB97M-V": -0.65}, {"member": "SiMe₂(NMe₂)₂ [bis(dimethylamino)dimethylsilane]", "r²SCAN+rVV10": -0.55, "rev-vdW-DF2": -0.49, "optB88-vdW": -0.72, "HSE06-D3(BJ)": -0.57, "ωB97M-V": -0.6}, {"member": "SiMe₃(NMe₂) [(dimethylamino)trimethylsilane]", "r²SCAN+rVV10": -0.67, "rev-vdW-DF2": -0.57, "optB88-vdW": -0.86, "HSE06-D3(BJ)": -0.7, "ωB97M-V": -0.71}]}, {"quantity": "the energy of the fastest reaction's top on the full layer, from the reactants, in eV", "methods_and_checks": ["Plane-wave PAW DFT on slabs in the DFT code. Learned potentials proposed the structures, r²SCAN+rVV10 converged them, and any other method is a single point on those. Energies have no zero-point terms. Each member has the fastest of its searched reactions, by transition-state theory at 250 °C and 10 Pa, so the sort can change along the series. A product can fall back until its by-product leaves, or until a further step uses it up, which is assumed to take a second. An H atom that splits off an arriving molecule on a metal is assumed not to return. The layer is one packing in a small periodic cell, on an ideal slab, and a missing molecule repeats in every cell. A real layer has a range of gaps, and boundaries and dirt, and can spread aside to make room. A co-reactant can also change it, as by hydrolysing a silane's remaining ligands. So these numbers don't say whether a real film grows. No barrier in a layer has been checked against a measurement. Forty cases on layers were searched again, from another seed and with twice the effort. In r²SCAN+rVV10, 76 bound states moved by 0.06 eV on average (5% of the binding), and three were lower by 0.2 to 0.9 eV. 126 reactions' tops moved by 0.15 eV (13% of their mean distance from the gas's level): 12 were lower by 0.2 to 1.3 eV, and 14 higher by 0.2 to 1.0. So the fastest rate at 250 °C moved over a hundredfold on 17 of 75 faces. Both searches share their potentials and their rules for sites, and can miss the same path. These are calculated steps on ideal slabs, and no forecast of whether or where a film grows, even where the methods agree. A rule that we built on such steps called 22 of 50 published cases of selective deposition rightly (44%), where always saying “no selectivity” gets 25."], "members": [{"member": "AcOH [acetic acid]", "note": "[C₂H₃O₂]* + Ru(tmm)(CO)₃ → [C₂H₃O₂]Ru(tmm)(CO)₂* + CO, where the inhibitor's group is in square brackets.", "r²SCAN+rVV10": 1.22, "rev-vdW-DF2": 1.34, "optB88-vdW": 1.01, "HSE06-D3(BJ)": 1.29, "ωB97M-V": 1.0}, {"member": "BuPO₃H₂ [butylphosphonic acid]", "note": "[C₄H₁₀O₃P]* + Ru(tmm)(CO)₃ → [C₄H₁₀O₃P]Ru(tmm)(CO)₂* + CO, where the inhibitor's group is in square brackets. Its top is a constrained structure, and no saddle.", "r²SCAN+rVV10": 3.19, "rev-vdW-DF2": 3.44, "optB88-vdW": 3.08, "HSE06-D3(BJ)": 3.37, "ωB97M-V": 2.94}, {"member": "EtOH [ethanol]", "note": "[C₂H₅O]* + Ru(tmm)(CO)₃ → [C₂H₅O]Ru(tmm)(CO)₂* + CO, where the inhibitor's group is in square brackets.", "r²SCAN+rVV10": 1.58, "rev-vdW-DF2": 1.72, "optB88-vdW": 1.32, "HSE06-D3(BJ)": 1.62, "ωB97M-V": 1.3}, {"member": "Hacac [acetylacetone (enol)]", "note": "[C₅H₇O₂]* + Ru(tmm)(CO)₃ → [C₅H₇O₂]Ru(tmm)(CO)₂* + CO, where the inhibitor's group is in square brackets.", "r²SCAN+rVV10": 1.29, "rev-vdW-DF2": 1.32, "optB88-vdW": 0.96, "HSE06-D3(BJ)": 1.33, "ωB97M-V": 1.11}, {"member": "SiMe₂(NMe₂)₂ [bis(dimethylamino)dimethylsilane]", "note": "[C₄H₁₂NSi]* + Ru(tmm)(CO)₃ → [C₄H₁₂NSi]Ru(tmm)(CO)₂* + CO, where the inhibitor's group is in square brackets.", "r²SCAN+rVV10": 1.55, "rev-vdW-DF2": 1.58, "optB88-vdW": 1.31, "HSE06-D3(BJ)": 1.57, "ωB97M-V": 1.38}, {"member": "SiMe₃(NMe₂) [(dimethylamino)trimethylsilane]", "note": "Ru(tmm)(CO)₃ → Ru(tmm)(CO)₂* + CO. Its top is a constrained structure, and no saddle.", "r²SCAN+rVV10": 2.58, "rev-vdW-DF2": 2.87, "optB88-vdW": 2.42, "HSE06-D3(BJ)": 2.62, "ωB97M-V": 2.12}]}, {"quantity": "the whole precursor's adsorption energy on the layer with one molecule missing, in eV", "methods_and_checks": ["Plane-wave PAW DFT on slabs in the DFT code. Learned potentials proposed the structures, r²SCAN+rVV10 converged them, and any other method is a single point on those. Energies have no zero-point terms. Each member has the fastest of its searched reactions, by transition-state theory at 250 °C and 10 Pa, so the sort can change along the series. A product can fall back until its by-product leaves, or until a further step uses it up, which is assumed to take a second. An H atom that splits off an arriving molecule on a metal is assumed not to return. The layer is one packing in a small periodic cell, on an ideal slab, and a missing molecule repeats in every cell. A real layer has a range of gaps, and boundaries and dirt, and can spread aside to make room. A co-reactant can also change it, as by hydrolysing a silane's remaining ligands. So these numbers don't say whether a real film grows. No barrier in a layer has been checked against a measurement. Forty cases on layers were searched again, from another seed and with twice the effort. In r²SCAN+rVV10, 76 bound states moved by 0.06 eV on average (5% of the binding), and three were lower by 0.2 to 0.9 eV. 126 reactions' tops moved by 0.15 eV (13% of their mean distance from the gas's level): 12 were lower by 0.2 to 1.3 eV, and 14 higher by 0.2 to 1.0. So the fastest rate at 250 °C moved over a hundredfold on 17 of 75 faces. Both searches share their potentials and their rules for sites, and can miss the same path. These are calculated steps on ideal slabs, and no forecast of whether or where a film grows, even where the methods agree. A rule that we built on such steps called 22 of 50 published cases of selective deposition rightly (44%), where always saying “no selectivity” gets 25."], "members": [{"member": "AcOH [acetic acid]", "r²SCAN+rVV10": -0.57, "rev-vdW-DF2": -0.48, "optB88-vdW": -0.77, "HSE06-D3(BJ)": -0.61, "ωB97M-V": -0.64}, {"member": "BuPO₃H₂ [butylphosphonic acid]", "r²SCAN+rVV10": -0.6, "rev-vdW-DF2": -0.53, "optB88-vdW": -0.81, "HSE06-D3(BJ)": -0.58, "ωB97M-V": -0.65}, {"member": "EtOH [ethanol]", "r²SCAN+rVV10": -0.75, "rev-vdW-DF2": -0.66, "optB88-vdW": -0.94, "HSE06-D3(BJ)": -0.75, "ωB97M-V": -0.79}, {"member": "Hacac [acetylacetone (enol)]", "r²SCAN+rVV10": -0.46, "rev-vdW-DF2": -0.36, "optB88-vdW": -0.61, "HSE06-D3(BJ)": -0.47, "ωB97M-V": -0.52}, {"member": "SiMe₂(NMe₂)₂ [bis(dimethylamino)dimethylsilane]", "r²SCAN+rVV10": -0.81, "rev-vdW-DF2": -0.68, "optB88-vdW": -0.97, "HSE06-D3(BJ)": -0.84, "ωB97M-V": -0.87}, {"member": "SiMe₃(NMe₂) [(dimethylamino)trimethylsilane]", "r²SCAN+rVV10": -0.74, "rev-vdW-DF2": -0.59, "optB88-vdW": -0.95, "HSE06-D3(BJ)": -0.82, "ωB97M-V": -0.84}]}, {"quantity": "the energy of the fastest reaction's top on the layer with one molecule missing, from the reactants, in eV", "methods_and_checks": ["Plane-wave PAW DFT on slabs in the DFT code. Learned potentials proposed the structures, r²SCAN+rVV10 converged them, and any other method is a single point on those. Energies have no zero-point terms. Each member has the fastest of its searched reactions, by transition-state theory at 250 °C and 10 Pa, so the sort can change along the series. A product can fall back until its by-product leaves, or until a further step uses it up, which is assumed to take a second. An H atom that splits off an arriving molecule on a metal is assumed not to return. The layer is one packing in a small periodic cell, on an ideal slab, and a missing molecule repeats in every cell. A real layer has a range of gaps, and boundaries and dirt, and can spread aside to make room. A co-reactant can also change it, as by hydrolysing a silane's remaining ligands. So these numbers don't say whether a real film grows. No barrier in a layer has been checked against a measurement. Forty cases on layers were searched again, from another seed and with twice the effort. In r²SCAN+rVV10, 76 bound states moved by 0.06 eV on average (5% of the binding), and three were lower by 0.2 to 0.9 eV. 126 reactions' tops moved by 0.15 eV (13% of their mean distance from the gas's level): 12 were lower by 0.2 to 1.3 eV, and 14 higher by 0.2 to 1.0. So the fastest rate at 250 °C moved over a hundredfold on 17 of 75 faces. Both searches share their potentials and their rules for sites, and can miss the same path. These are calculated steps on ideal slabs, and no forecast of whether or where a film grows, even where the methods agree. A rule that we built on such steps called 22 of 50 published cases of selective deposition rightly (44%), where always saying “no selectivity” gets 25."], "members": [{"member": "AcOH [acetic acid]", "note": "[C₂H₃O₂]* + Ru(tmm)(CO)₃ → [C₂H₃O₂]Ru(tmm)(CO)₂* + CO, where the inhibitor's group is in square brackets.", "r²SCAN+rVV10": 1.36, "rev-vdW-DF2": 1.41, "optB88-vdW": 1.14, "HSE06-D3(BJ)": 1.35, "ωB97M-V": 1.25}, {"member": "BuPO₃H₂ [butylphosphonic acid]", "note": "[C₄H₁₀O₃P]* + Ru(tmm)(CO)₃ → [C₄H₁₀O₃P]Ru(tmm)(CO)₂* + CO, where the inhibitor's group is in square brackets.", "r²SCAN+rVV10": 1.13, "rev-vdW-DF2": 1.2, "optB88-vdW": 0.81, "HSE06-D3(BJ)": 1.19, "ωB97M-V": 0.9}, {"member": "EtOH [ethanol]", "note": "[C₂H₅O]* + Ru(tmm)(CO)₃ → [C₂H₅O]Ru(tmm)(CO)₂* + CO, where the inhibitor's group is in square brackets. Its top is a constrained structure, and no saddle. The path was still rising at its top, so the true one may be higher, unless that rise was only the springs' strain.", "r²SCAN+rVV10": 1.6, "rev-vdW-DF2": 1.71, "optB88-vdW": 1.29, "HSE06-D3(BJ)": 1.69, "ωB97M-V": 1.45}, {"member": "Hacac [acetylacetone (enol)]", "note": "[C₅H₇O₂]* + Ru(tmm)(CO)₃ → [C₅H₇O₂]Ru(tmm)(CO)₂* + CO, where the inhibitor's group is in square brackets. Somewhere on its path other bonds changed too, or an inhibitor was pushed up.", "r²SCAN+rVV10": 1.49, "rev-vdW-DF2": 1.51, "optB88-vdW": 1.23, "HSE06-D3(BJ)": 1.47, "ωB97M-V": 1.3}, {"member": "SiMe₂(NMe₂)₂ [bis(dimethylamino)dimethylsilane]", "note": "Ru(tmm)(CO)₃ → Ru(tmm)(CO)₂* + CO.", "r²SCAN+rVV10": 0.85, "rev-vdW-DF2": 0.88, "optB88-vdW": 0.57, "HSE06-D3(BJ)": 0.84, "ωB97M-V": 0.82}, {"member": "SiMe₃(NMe₂) [(dimethylamino)trimethylsilane]", "note": "O–H* + Ru(tmm)(CO)₃ → O–Ru(CO)₃(tmm·H)*. Somewhere on its path other bonds changed too, or an inhibitor was pushed up.", "r²SCAN+rVV10": 0.53, "rev-vdW-DF2": 0.69, "optB88-vdW": 0.3, "HSE06-D3(BJ)": 0.54, "ωB97M-V": 0.61}]}]}